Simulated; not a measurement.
{"series": "The slip by [0 0 0 1] on (1 0 -1 0) in wurtzite crystals", "what_changes": "the crystal", "about": "These values are gathered from the members' own records, and the series may have further members that aren't given here. A pair of members is compared in the methods that have both. The methods disagree on it if two put it in opposite orders, each by more than any stated margin, and it's otherwise too close to tell if one is within that margin. Signs are counted likewise. A percentage is null where the mean size is within the margin. Agreement between methods doesn't show that they're right.", "quantities": [{"quantity": "the highest energy on the straight path, in mJ/m²", "methods_and_checks": ["r²SCAN relaxed a member in the DFT code, with plane waves and PAW, and any other functional is a single point on that structure, scaled to its own volume but for HSE06 and TASK. The energy of slip hasn't been checked against measurements."], "members": [{"member": "BeO", "note": "A relaxation ended before it had converged. On the straight path the crystal came apart at 0.31, 0.38, 0.44, 0.48 and 0.50 of the vector, so the energy there is that of two constrained faces, and no barrier to slip.", "r2SCAN": 3893.0, "HSE06": 3672.0, "PBEsol": 3793.0, "LDA": 4232.0}, {"member": "BN", "note": "The straight path has a cusp or a jump between two of its points, so its true top may lie between them. On the straight path the crystal came apart at 0.25 and 0.31 of the vector, so the energy there is that of two constrained faces, and no barrier to slip.", "r2SCAN": 8531.0, "HSE06": 8657.0, "PBEsol": 8072.0, "LDA": 8324.0}, {"member": "AlN", "note": "A relaxation ended before it had converged. On the straight path the crystal came apart at 0.38, 0.44 and 0.50 of the vector, so the energy there is that of two constrained faces, and no barrier to slip.", "r2SCAN": 5402.0, "HSE06": 5327.0, "PBEsol": 5184.0, "LDA": 5496.0}, {"member": "SiC", "r2SCAN": 4646.0, "HSE06": 4913.0, "PBEsol": 4355.0, "LDA": 4492.0}, {"member": "ZnO", "note": "A relaxation ended before it had converged. On the straight path the crystal came apart at 0.41, 0.44 and 0.50 of the vector, so the energy there is that of two constrained faces, and no barrier to slip.", "r2SCAN": 2596.0, "HSE06": 2376.0, "PBEsol": 2399.0, "LDA": 2780.0}, {"member": "ZnS", "note": "A relaxation ended before it had converged. On the straight path the crystal came apart at 0.31, 0.38, 0.44 and 0.50 of the vector, so the energy there is that of two constrained faces, and no barrier to slip.", "r2SCAN": 1457.0, "HSE06": 1315.0, "PBEsol": 1432.0, "LDA": 1653.0}, {"member": "GaN", "note": "A relaxation ended before it had converged. On the straight path the crystal came apart at 0.38 and 0.44 of the vector, so the energy there is that of two constrained faces, and no barrier to slip.", "r2SCAN": 4343.0, "HSE06": 4253.0, "PBEsol": 4166.0, "LDA": 4534.0}, {"member": "GaP", "note": "In HSE06 the DFT code warned of excitonic_instability. That is a numerical caution on a cell with little or no gap, and not a finding.", "r2SCAN": 1848.0, "HSE06": 1975.0, "PBEsol": 1630.0, "LDA": 1662.0}, {"member": "GaAs", "note": "The straight path has a cusp or a jump between two of its points, so its true top may lie between them.", "r2SCAN": 1477.0, "HSE06": 1547.0, "PBEsol": 1298.0, "LDA": 1346.0}, {"member": "CdS", "note": "A relaxation ended before it had converged. On the straight path the crystal came apart at 0.38, 0.44 and 0.50 of the vector, so the energy there is that of two constrained faces, and no barrier to slip.", "r2SCAN": 1200.0, "HSE06": 1088.0, "PBEsol": 1155.0, "LDA": 1347.0}, {"member": "CdSe", "note": "A relaxation ended before it had converged. On the straight path the crystal came apart at 0.38, 0.44 and 0.50 of the vector, so the energy there is that of two constrained faces, and no barrier to slip.", "r2SCAN": 1010.0, "HSE06": 914.0, "PBEsol": 977.0, "LDA": 1147.0}, {"member": "InN", "note": "A relaxation ended before it had converged. In HSE06 the DFT code warned of gap_may_close. That is a numerical caution on a cell with little or no gap, and not a finding. On the straight path the crystal came apart at 0.47 and 0.50 of the vector, so the energy there is that of two constrained faces, and no barrier to slip.", "r2SCAN": 3242.0, "HSE06": 3260.0, "PBEsol": 3094.0, "LDA": 3346.0}, {"member": "InP", "note": "In HSE06 the DFT code warned of excitonic_instability. That is a numerical caution on a cell with little or no gap, and not a finding. The straight path has a cusp or a jump between two of its points, so its true top may lie between them.", "r2SCAN": 1498.0, "HSE06": 1577.0, "PBEsol": 1355.0, "LDA": 1390.0}, {"member": "InAs", "note": "In HSE06 the DFT code warned of excitonic_instability and gap_may_close. That is a numerical caution on a cell with little or no gap, and not a finding. The straight path has a cusp or a jump between two of its points, so its true top may lie between them.", "r2SCAN": 1219.0, "HSE06": 1285.0, "PBEsol": 1070.0, "LDA": 1108.0}], "agreement": {"margin": 5.0, "all methods": {"on_each_member's_sign": {"agree": 14, "disagree": 0}, "on_each_pair's_order": {"agree": 85, "disagree": 5, "too_close_to_tell": 1}}, "HSE06 against r2SCAN": {"on_each_member's_sign": {"agree": 14, "disagree": 0}, "on_each_pair's_order": {"agree": 91, "disagree": 0}, "mean_difference": -14.5, "mean_absolute_difference_as_percent_of_the_mean_size": 4.0, "mean_absolute_difference_in_changes_between_members_as_percent_of_their_mean_size": 7.2}, "PBEsol against r2SCAN": {"on_each_member's_sign": {"agree": 14, "disagree": 0}, "on_each_pair's_order": {"agree": 88, "disagree": 3}, "mean_difference": -170.0, "mean_absolute_difference_as_percent_of_the_mean_size": 5.6, "mean_absolute_difference_in_changes_between_members_as_percent_of_their_mean_size": 5.3}, "LDA against r2SCAN": {"on_each_member's_sign": {"agree": 14, "disagree": 0}, "on_each_pair's_order": {"agree": 85, "disagree": 5, "too_close_to_tell": 1}, "mean_difference": 35.4, "mean_absolute_difference_as_percent_of_the_mean_size": 5.4, "mean_absolute_difference_in_changes_between_members_as_percent_of_their_mean_size": 8.7}}}]}